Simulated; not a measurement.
{"formula": "FrNbTe3", "space_group": "P6_3mc", "property": "plasma frequency and Fermi velocity", "method": {"name": "r²SCAN+rVV10", "program": "The DFT code and BoltzTraP2 26.3.1", "known_error": "In our tests on 28 metals, its plasma frequencies missed the measured ones by 13% in the median and were mostly too high, most of all in the magnets Fe and FeSn, at 1.7 and 2.6 times the measured."}, "notes": ["BoltzTraP2 interpolated the bands from 330 irreducible k-points. The sums over the Fermi surface are at 300 K, without spin–orbit coupling. The plasma frequency is Drude's, unscreened. All electrons are taken to have one mean free path λ, which isn't calculated. Correlations that make electrons heavier are left out.", "The remaining notes are on the crystal's structure and ground state.", "Nearly all the compounds of Fr from which the hull is built are copies of like elements' compounds, so a missing competing phase is likelier than usual."], "caution": "Some of these results are doubtful; see the notes after them.", "values": {"plasma_frequency_eV": 0.99, "rms_fermi_velocity_1e5_m_per_s": 2.53, "resistivity_times_mean_free_path_1e-16_ohm_m2": 139, "lowest_plasma_frequency_eV": 0.96, "highest_plasma_frequency_eV": 1.05, "resistivity_times_mean_free_path_along_best_axis_1e-16_ohm_m2": 123, "resistivity_times_mean_free_path_along_worst_axis_1e-16_ohm_m2": 148}, "structure": {"cell": {"a": 8.151, "c": 6.356}, "sites": [["Fr", "2b", "1/3", "2/3", 0], ["Nb", "2a", 0, 0, 0.2202], ["Te", "6c", 0.1637, 0.8363, 0.4968]], "relaxed_in": "r²SCAN+rVV10", "starting_structure": "a guess, made by putting other elements into another crystal's structure, with its cell estimated from like compounds, by learned potentials and a fit to DFT's volumes"}, "ground_state": {"method": "r²SCAN+rVV10", "program": "dft", "energy_above_hull_meV_per_atom": 0, "magnetic_order": "none"}, "notes_on_the_results": {"notes": ["The plasma frequency is 0.96 eV in the ab plane and 1.05 along c, with a root mean square of 0.99. On their own k-mesh, these sums have 0.21 states per eV and atom at the Fermi level.", "The resistivity times λ is 148 × 10⁻¹⁶ Ω m² in the ab plane and 123 along c, with a harmonic mean of 139.", "In this method it has few carriers, whose number rests on a slight overlap of the bands, so these figures are only rough.", "The remaining notes are on the crystal's structure and ground state.", "Spin–orbit coupling takes the ground state's density of states at the Fermi level from 0.25 to 0.20 per eV per atom."]}, "run_times": {"this_property": ["r²SCAN+rVV10 single point with band energies, 7 runs (10 atoms, 150 k-points): from 19 s (bands at 35 k-points) to 85 s (bands at 320 k-points) on 16 vCPUs (AMD EPYC), summing to 5.5 min.", "BoltzTraP2, band interpolation and Boltzmann transport, 4 runs (10 atoms): from 2 s (5 bands, 35 irreducible k-points) to 3 s (5 bands, 330 irreducible k-points) on 4 vCPUs (Intel Xeon), summing to 10 s.", "Together these used 88 vCPU-minutes."]}}